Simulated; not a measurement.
{"formula": "Ba5Mo2N7", "space_group": "P-1", "property": "surface energy and band edges", "of": {"face": "(0 0 1)", "terminations": ["N, with Ba at 0.40 Å, Ba at 1.13 Å, N at 1.57 Å and Mo at 1.65 Å beneath it as cut", "BaN, with BaN at 0.89 Å and MoN at 1.27 Å beneath it as cut"]}, "method": {"name": "r²SCAN on a slab", "program": "dft"}, "notes": ["The cut breaks 16.8 Ba–N (2.75 to 3.30 Å) bonds per nm², besides 4.6 Ba–N (3.46 to 3.58 Å) contacts, for the two new faces together.", "The slab's two sides differ, so its energy and stress are their means, and any pair of numbers is in the order of the terminations.", "The slab is bare and stoichiometric. A learned potential (PET-OMat) chose its cut."], "caution": "Some of these results are doubtful; see the notes after them.", "structure": {"cell": {"a": 6.769, "b": 9.646, "c": 9.748, "alpha": 65.06, "beta": 82.56, "gamma": 90.28}, "sites": [["Ba", "2i", 0.0997, 0.2116, 0.4171], ["Ba", "2i", 0.2039, 0.4124, 0.6526], ["Ba", "2i", 0.2303, 0.0094, 0.0683], ["Ba", "2i", 0.361, 0.5855, 0.1693], ["Ba", "2i", 0.3867, 0.8399, 0.7361], ["Mo", "2i", 0.0767, 0.3633, 0.0232], ["Mo", "2i", 0.3815, 0.7848, 0.4073], ["N", "2i", 0.0524, 0.557, 0.832], ["N", "2i", 0.0785, 0.7936, 0.9755], ["N", "2i", 0.1649, 0.67, 0.3975], ["N", "2i", 0.272, 0.9429, 0.4496], ["N", "2i", 0.3289, 0.3075, 0.066], ["N", "2i", 0.4515, 0.1403, 0.7818], ["N", "2i", 0.4793, 0.3368, 0.4349]], "relaxed_in": "r²SCAN", "starting_structure": "a guess, made by putting other elements into another crystal's structure, and relaxing or resizing it with learned potentials", "slab": {"atoms": 84, "thickness_A": 26.2, "surface_cell": {"a": 6.77, "b": 9.65, "gamma": 90.3}}}, "values": {"mean_surface_energy_J_per_m2": null, "ionisation_energy_eV": null, "electron_affinity_eV": null}, "ground_state": {"method": "r²SCAN", "program": "dft", "energy_above_hull_meV_per_atom": 0, "magnetic_order": "none"}, "notes_on_the_results": {"notes": ["As cut, the slab has an electric field inside, from a polar cut or from charge that passes between its sides, and it wasn't relaxed. Another termination of this face needn't have one. Such a field tilts a slab's levels, and makes its energy depend on its thickness. So its figures are unreliable, and none is given as a value.", "The remaining notes are on the crystal's structure and ground state.", "At its size, the gap in r²SCAN is typically 20 to 40% too narrow, by our tests, and can be under half the real one."], "on_the_method": {"known_error": "None applies, since it gives no value."}}, "run_times": {"this_property": ["The learned potential PET-OMat, first guess at the structure, which DFT may not use (28 atoms): 15 s on 4 vCPUs (Intel Xeon).", "The learned potential PET-OMat, screening and relaxations of candidate slabs, 4 runs: from 2.4 min (at most 128 atoms, 1 face) to 11 min (at most 128 atoms, 14 faces) on 16 vCPUs (AMD EPYC), summing to 23 min.", "r²SCAN relaxation in a fixed cell, 7 runs (cell with vacuum): from 24 s (56 atoms, 6 k-points, 7 steps) to 2.2 min (84 atoms, 12 k-points, 6 steps) on 16 vCPUs, summing to 10 min.", "r²SCAN single point, 15 runs: from 14 s (28 atoms, 3×3×3 k-mesh) to 13 min (84 atoms, 48 k-points, cell with vacuum) on 16 vCPUs, summing to 29 min.", "r²SCAN single point with band energies, 4 runs: from 15 s (28 atoms, 36 k-points, bands at 1 k-point) to 1.8 min (84 atoms, 9 k-points, bands at 14 k-points, cell with vacuum) on 16 vCPUs (Intel Xeon), summing to 3.8 min.", "HSE06 single point with band energies (28 atoms, 24 k-points, bands at 1 k-point): 38 s on 32 vCPUs (Intel Xeon).", "HSE06 single point, 3 runs (56 atoms, cell with vacuum): from 3.3 min (4 k-points) to 7.7 min (9 k-points) on 16 vCPUs (Intel Xeon), summing to 15 min.", "Together these used 22 vCPU-hours.", "These runs were for 4 cuts of its faces together."]}}